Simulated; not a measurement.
{"formula": "Sb3TeAt7", "space_group": "P3m1", "property": "Bader charges", "method": {"name": "r²SCAN+rVV10, with Bader's analysis of the density", "program": "our DFT code", "known_error": "In our tests on over 100 crystals, our DFT code's and VASP's mean charges of an element differed by 0.01 e in the median, and by about 0.3 e at most, in perchlorates, where our DFT code's match a calculation with all the electrons."}, "notes": ["A Bader charge is not an oxidation state: in a salt it's usually smaller, and in an alloy it also counts how the atoms share the space.", "Our own script averages the atoms' charges, and gives any maximum of the density on a bond between two like atoms of a non-metal or metalloid to those atoms.", "The values leave out spin–orbit coupling.", "The remaining notes are on the crystal's structure and ground state.", "Nearly all the compounds of At from which the hull is built are copies of like elements' compounds, so a missing competing phase is likelier than usual.", "Spin–orbit coupling, left out unless a result names it, is strong in At. In our r²SCAN tests it raised four astatides' formation energies by 0.2 eV per At atom, lowered KAtF₄'s by as much, and narrowed the astatides' gaps by up to 0.9 eV.", "The ground state's two gaps alone don't show whether spin–orbit coupling has inverted the bands.", "Without spin–orbit coupling, a narrow gap in r²SCAN+rVV10 of a compound of Sb, Te, Hg or Tl can be too wide as well as too narrow.", "With spin–orbit coupling a gap in r²SCAN+rVV10 is usually too narrow, unless the bands are inverted, so it needn't be nearer the real one than the gap without."], "structure": {"cell": {"a": 8.693, "c": 7.004}, "sites": [["Sb", "3d", 0.1609, 0.8391, 0], ["Te", "1a", 0, 0, 0.244], ["At", "1b", "1/3", "2/3", 0.7152], ["At", "3d", 0.505, 0.495, 0.2546], ["At", "3d", 0.8313, 0.1687, 0.7295]], "relaxed_in": "r²SCAN+rVV10", "starting_structure": "a guess, made by putting other elements into another crystal's structure, with its cell estimated from like compounds, by learned potentials and a fit to DFT's volumes"}, "values": {"mean_charges_e": {"Sb": 0.76, "Te": -0.35, "At": -0.28}, "mean_basin_volumes_Å3": {"Sb": 25.5, "Te": 41.8, "At": 48.6}}, "ground_state": {"method": "r²SCAN+rVV10", "program": "our DFT code", "energy_above_hull_meV_per_atom": 5, "magnetic_order": "none"}, "run_times": {"this_property": ["Our DFT code, r²SCAN+rVV10 single point with Bader charges (11 atoms, 150 k-points): 2.7 min on 4 vCPUs (Intel Xeon)."]}}